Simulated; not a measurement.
{"formula": "HfZr3Sb4", "space_group": "R3", "property": "Bader charges", "method": {"name": "r²SCAN, with Bader's analysis of the density", "program": "our DFT code", "known_error": "In our tests on over 100 crystals, our DFT code's and VASP's mean charges of an element differed by 0.01 e in the median, and by about 0.3 e at most, in perchlorates, where our DFT code's match a calculation with all the electrons."}, "notes": ["A Bader charge is not an oxidation state: in a salt it's usually smaller, and in an alloy it also counts how the atoms share the space.", "Our own script averages the atoms' charges, and gives any maximum of the density on a bond between two like atoms of a non-metal or metalloid to those atoms.", "Electrons between the atoms, as in an electride, count as an atom's unless the density has a maximum there.", "The values leave out spin–orbit coupling."], "structure": {"cell": {"a": 8.004, "c": 9.794}, "sites": [["Hf", "3a", 0, 0, 0], ["Zr", "9b", 0.0248, 0.7619, 0.4748], ["Sb", "3a", 0, 0, 0.6992], ["Sb", "9b", 0.1044, 0.3946, 0.9085]], "relaxed_in": "r²SCAN", "starting_structure": "a guess, made by putting other elements into another crystal's structure, and relaxing or resizing it with learned potentials"}, "values": {"mean_charges_e": {"Hf": 1.23, "Zr": 1.25, "Sb": -1.24}, "mean_basin_volumes_Å3": {"Hf": 17.1, "Zr": 16.6, "Sb": 28.6}}, "ground_state": {"method": "r²SCAN", "program": "our DFT code", "energy_above_hull_meV_per_atom": 16, "magnetic_order": "none"}, "run_times": {"this_property": ["Our DFT code, r²SCAN single point with Bader charges (8 atoms, 500 k-points): 43 s on 4 vCPUs (AMD EPYC)."]}}